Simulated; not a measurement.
{"formula": "LiBa3NbO6", "space_group": "R-3c", "property": "effective masses", "method": {"name": "r²SCAN without spin–orbit coupling or phonons, as the bare bands' conductivity masses, averaged over each edge's carriers at 300 K", "program": "The DFT code and BoltzTraP2 26.3.1", "known_error": "We have no test on bands as narrow as its holes', whose masses depend strongly on the functional, and whose real carriers often hop as small polarons, while in our tests the electrons' masses of 12 semiconductors were 8% off HSE06's."}, "notes": ["A carrier's mass is the harmonic mean over directions.", "The distance to the next band is the least at one k-point, among the states within 0.1 eV of the edge.", "Coordinates of k are in the reciprocal axes of the conventional cell.", "The remaining notes are on the crystal's structure and ground state.", "In a wide-gap oxide of Ti, V, Nb, Ta, Mo or W, the gap in r²SCAN is typically 0 to 15% below the measured edge of absorption, by our tests."], "values": {"electron_mass_mₑ": 1.1, "electron_masses_by_direction_mₑ": {"in the ab plane": 1.7, "along c": 0.65}, "electron_density_of_states_mass_mₑ": 2.5, "effective_density_of_conduction_states_at_300_K_per_cm3": 1e+20, "conduction_bottom_at": "zone-boundary point k = (0.5, 0.5, 0)", "distance_to_the_next_conduction_band_eV": 0.43, "hole_mass_mₑ": 4.3, "hole_masses_by_direction_mₑ": {"in the ab plane": 6.4, "along c": 2.6}, "hole_density_of_states_mass_mₑ": 11, "effective_density_of_valence_states_at_300_K_per_cm3": 9.2e+20, "valence_top_at": "near k = (0, 0.29, 0.91)", "distance_to_the_next_valence_band_eV": 0.0}, "structure": {"cell": {"a": 10.324, "c": 11.508}, "sites": [["Li", "6a", 0, 0, 0.25], ["Ba", "18e", 0.3529, 0, 0.25], ["Nb", "6b", 0, 0, 0], ["O", "36f", 0.0205, 0.1665, 0.3971]], "relaxed_in": "r²SCAN", "starting_structure": "a guess, made by putting other elements into another crystal's structure, and relaxing or resizing it with learned potentials"}, "ground_state": {"method": "r²SCAN", "program": "dft", "energy_above_hull_meV_per_atom": 0, "magnetic_order": "none"}, "notes_on_the_results": {"notes": ["The valence band comes within 0.02 eV of its top at the zone-boundary point k = (0.5, 0.5, 0) too."]}, "run_times": {"this_property": ["r²SCAN single point with band energies, 5 runs (22 atoms, 32 k-points): from 10 s (bands at 26 k-points) to 35 s (bands at 256 k-points) on 16 vCPUs, summing to 95 s.", "r²SCAN single point with band energies (22 atoms, 32 k-points, bands at 1 k-point): 15 s on 4 vCPUs (Intel Xeon).", "BoltzTraP2, band interpolation and Boltzmann transport (22 atoms, 13 bands, 416 irreducible k-points): 6 s on 4 vCPUs (AMD EPYC).", "Together these used 27 vCPU-minutes."]}}